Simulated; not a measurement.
{"property": "migration barrier, by several methods", "host": "InGaAs2", "host_structure": "ordered zinc-blende", "defect": "interstitial Br", "charge": 1, "unpaired_electrons": 0, "definition": "The highest point of the lowest path that was found on which the guest can travel without end in at least one direction, counted from the defect's lowest form (a form is a relaxed local minimum), at a fixed charge and spin. As for diffusion in equilibrium, the path needn't pass through that form, though a guest that starts there has to get out of it first. The guest may take a host atom's site while that atom stays beside it (within 3.3 Å for the lowest form, unless the path has a lower one, and about 4.7 Å on the way, or 0.3 Å more in the larger cell). It leaves out the energy to form the defect, and any trapping at others. That path is r²SCAN's, for travel within the (0 0 1) plane. A rough first look in r²SCAN tried the charges +1 and −1. This one was taken as the lowest of those over part of the gap. It needn't be the stable one at a given Fermi level.", "in_every_method": "The structures are r²SCAN's, in fixed supercells on the host's r²SCAN lattice, and the other methods' values are at those. A method shares the doubts of those that it builds on. There is no zero-point, thermal or spin–orbit term, and the two functionals have no added dispersion term. The values are for supercells with no spin polarisation, and a state with opposite moments on two parts of the defect can be lower. A charged cell has a uniform background, and no correction, which would nearly cancel in a barrier.", "check_against_measurements": "The measured barriers were of guests and vacancies, mostly in silicon, all under 2.1 eV, and none of a halogen. RPA+ and CCSD(T) came no nearer than r²SCAN. The search can miss a lower form or path, which no later method would mend, and a measured barrier can include trapping or be along a harder direction.", "methods": [{"method": "r²SCAN", "program": "dft", "how": "Plane-wave PAW DFT, on the host's r²SCAN lattice, with the supercell fixed and all atoms free. Forms were relaxed from many starts and joined by climbing-image elastic bands, in r²SCAN at 420 eV, in 64 sites with 2×2×2 k-points. The search then went on from its low forms and hops in 144 sites with one mean-value k-point. In all it took 93 relaxations and 71 bands in r²SCAN. r²SCAN's barrier is from single points on the deciding structures, at 520 eV with 2×2×2 k-points. Those runs were made earlier, and aren't among the times below.", "known_error": "It missed 20 measured barriers in covalent semiconductors by 0.11 eV on average (at worst 0.75 too low).", "barrier_eV": 1.22}, {"method": "HSE06", "program": "dft", "how": "r²SCAN's value, plus the change from r²SCAN to HSE06 in self-consistent single points, in 64 sites at 520 eV with 2×2×2 k-points.", "known_error": "It missed 20 measured barriers in covalent semiconductors by 0.14 eV on average (at worst 0.76 too low).", "barrier_eV": 1.24}, {"method": "RPA+ on r²SCAN's orbitals", "program": "dft", "how": "r²SCAN's value, plus the change from r²SCAN to exact exchange with random-phase correlation and a local short-range correction, evaluated once on r²SCAN's orbitals. That is for the whole cell of 64 sites at 500 eV, without the cores' correlation, at the one k-point (½, ½, 0).", "known_error": "It missed 19 measured barriers in covalent semiconductors by 0.11 eV on average (at worst 0.78 too low). Another k-point moved its change by up to 0.24 eV in a test with a small gap, and by 0.03 or less in four others.", "barrier_eV": 1.21, "each_run_with_its_scf": ["35.0 minutes on 32 vCPUs, with 27 GiB", "37.0 minutes on 32 vCPUs, with 27 GiB"]}, {"method": "RPA+ on HSE06's orbitals", "program": "dft", "how": "HSE06's value, plus the change from HSE06 to exact exchange with random-phase correlation and a local short-range correction, evaluated once on HSE06's orbitals. That is for the whole cell of 64 sites at 500 eV, without the cores' correlation, at the one k-point (½, ½, 0).", "known_error": "It missed 20 measured barriers in covalent semiconductors by 0.11 eV on average (at worst 0.77 too low). Other k-points moved its change by up to 0.05 eV in five hops in Si and Ge.", "doubts": ["Some of these results are doubtful; see the notes after them."], "barrier_eV": 1.22, "each_run_with_its_scf": ["50.2 minutes on 60 vCPUs, with 49 GiB", "63.4 minutes on 60 vCPUs, with 49 GiB"], "notes_on_the_results": {"doubts": ["The program warned of gap_may_close, as given below."]}}, {"method": "CCSD(T) embedded in RPA+", "program": "dft", "how": "The value in RPA+ on HSE06's orbitals, plus the change when coupled cluster with singles, doubles and perturbative triples replaces it for 64 electrons on and around 1 Br, 1 As, 2 Ga and 2 In, in the same cell and at the same k-point. It keeps about 8 to 11 virtual natural orbitals for each occupied one, with an MP2 correction for more. The rest of the crystal stays in RPA+.", "known_error": "It missed 20 measured barriers in covalent semiconductors by 0.11 eV on average (at worst 0.73 too low). A larger region or more virtual orbitals moved it by up to 0.03 eV in five simple closed-shell hops.", "doubts": ["Some of these results are doubtful; see the notes after them."], "barrier_eV": 1.21, "each_run_with_its_scf_and_rpa": ["124.6 minutes on 60 vCPUs, with 53 GiB", "149.2 minutes on 60 vCPUs, with 51 GiB"], "notes_on_the_results": {"doubts": ["The program warned of gap_may_close, as given below."]}}], "warnings_in_those_runs": {"gap_may_close": "In an SCF for embedding: The band gap may be spurious or overestimated because this calculation uses exact exchange with too few k-points.", "correlation_precision": "With these settings, the correlated method runs partly below double precision."}, "structures": {"about": "r²SCAN's places in the smaller cell, in Å, of the atoms near the change, at the minimum and then at the saddle, where like atoms are paired by nearness. The saddle needn't lie beside the minimum, so the arrows needn't show a single hop, and an atom's periodic image may be nearer to the guest than the place that is shown. A star marks CCSD(T)'s region.", "unit_cell_ang": [[4.153, 0.0, 0.0], [0.0, 4.153, 0.0], [0.0, 0.0, 5.924]], "supercell_ang": [[0.0, 0.0, 11.847], [8.305, 8.305, 5.924], [-8.305, 8.305, -5.924]], "atoms": ["Br* 0.00 0.00 0.00 → -0.03 0.57 -0.06", "As* -2.41 0.00 -0.32 → -2.04 -0.65 0.33", "Ga* -3.69 0.00 1.74 → -3.80 0.13 1.74", "Ga* 1.32 0.00 2.06 → 1.32 0.03 1.97", "In* -1.66 -2.28 -1.56 → -1.55 -2.33 -1.59", "In* -1.65 2.27 -1.57 → -1.54 2.36 -1.63", "As 3.06 0.00 0.30 → 3.08 0.00 0.27", "As -5.65 0.00 0.21 → -5.70 0.00 0.24"]}, "run_times": ["r²SCAN single point, in the DFT code, 2 runs (65 atoms): 35 to 39 s each on 16 vCPUs (AMD EPYC, Intel Xeon).", "HSE06 single point, in the DFT code, 2 runs (65 atoms): 245 to 281 s each on 16 vCPUs (AMD EPYC, Intel Xeon).", "RPA+ single point on r²SCAN's orbitals, in the DFT code, 2 runs (65 atoms): 2,099 to 2,222 s each on 32 vCPUs (AMD EPYC).", "RPA+ single point on HSE06's orbitals, in the DFT code, with no result, 2 runs (65 atoms): 1,033 to 1,069 s each on 32 vCPUs (AMD EPYC).", "RPA+ single point on HSE06's orbitals, in the DFT code, 2 runs (65 atoms): 3,016 to 3,805 s each on 60 vCPUs (Intel Xeon).", "CCSD(T) within RPA+ single point on HSE06's orbitals, in the DFT code, with no result, 2 runs (65 atoms): 1,074 to 1,167 s each on 32 vCPUs (AMD EPYC).", "CCSD(T) within RPA+ single point on HSE06's orbitals, in the DFT code, 2 runs (65 atoms): 7,479 to 8,954 s each on 60 vCPUs (Intel Xeon)."]}